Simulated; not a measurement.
{"subject": "Segregation of W to the Σ3 (110) twist boundary of Mo (bcc)", "series": ["Guests at the Σ3 (110) twist boundary of Mo (bcc), in which the guest changes", "W at the grain boundaries of Mo (bcc), in which the boundary changes", "W at the Σ3 (110) twist boundary of bcc metals, in which the host changes"], "method": "Plane-wave PAW r²SCAN, at a cutoff of 450 eV, with no spin–orbit coupling, zero-point energy or entropy. The periodic cell has 156 sites and one guest for every 0.84 nm² of the boundary, 9.5 Å from its images. Its size is fixed, and its second boundary, whose atoms are held, is 15.6 Å away. The learned potential PET-MAD proposed forms at the boundary from 27 starts. r²SCAN relaxed 12 of those forms, mostly the likeliest to be lowest. The perfect crystal, in a cell of 128 sites, was searched likewise. The starts had the guest both on sites and in holes, and an atom that it replaces goes to the perfect crystal. The boundary has more symmetry than the whole cell, so some of the forms that were relaxed may be near copies. Only the lowest of any that match is listed. A guest beside a vacancy wasn't tried, and a large one may lie lower there. Relaxations ran to 0.015 eV/Å, looser than the program's default, on 4 k-points with a Gaussian smearing of 0.25 eV. Each energy is a single point on 23 k-points, at a smearing of 0.15 eV, with a search for lower electronic states, extrapolated to no smearing. In those the program solves a few k-points and interpolates to the rest, which isn't its default, and the search's trials take a coarser mesh. The other cells' meshes are about as dense. The other methods are such single points on r²SCAN's lowest structures, scaled to their own volume of Mo: PBEsol (330 eV, lengths × 0.9932) and RPBE (330 eV, lengths × 1.008). Neighbours are an element's atoms up to 1.25 times as far as its nearest. A segregation energy is a form's energy less that of the guest's lowest form in the perfect crystal, so a negative one means that the boundary binds it. Whether the guest would dissolve or precipitate isn't tested.", "known_errors": "In our tests on 14 cases in metals, twice the area moved the lowest segregation energy by 0.04 eV on average (6% of the mean size, and at most 0.20 eV), and the change in the work of separation by 0.05 eV on average (5% of the mean size, and at most 0.39 eV). Harder searches on other potentials found a form over 0.05 eV lower, in the bulk or at the boundary, in none of 40 random cases, and on the faces in 1 of 40.", "lab_check": "This sort missed its lab check, of segregation energies in metals. Differences between guests' enthalpies in one metal were off by 0.43 eV, or 139% of their measured size. The median of three of our higher-energy boundaries stood for a polycrystal. Ours is the lowest site's energy at 0 K, while a measurement is made hot, and averages over many sites.", "clean_boundary": {"method": "r²SCAN", "crystal": "bcc", "sigma": 3, "disorientation_deg": 60.0, "energy_J_m2": 0.673, "excess_volume_A": 0.07, "work_of_separation_J_m2": 5.39, "roomiest_hole_radius_A": 1.93, "roomiest_hole_radius_in_the_bulk_A": 1.76, "repeat_in_coincidence_cells": 1, "found_by": "A search of 2,604 trials on interatomic potentials, ranked by the learned PET-MAD, varied the grains' slide, the boundary's number of atoms and its repeat, at the crystal's composition. r²SCAN relaxed the lowest candidates, and this is the lowest of those that ended soundly, or the simplest that ties with it."}, "in_the_perfect_crystal": [{"form": "in place of Mo", "r²SCAN": {"site_without_the_guest": {"neighbours": "14 Mo at a mean 2.91 Å", "Voronoi_volume_A3": 15.6}, "guest_to_neighbours_A": {"Mo": [2.73, 2.73, 2.73, 2.73, 2.73, 2.73, 2.73, 2.73, 3.15, 3.15, 3.15, 3.15, 3.15, 3.15]}, "guest_Voronoi_volume_A3": 15.7, "largest_move_of_the_host_A": 0.0, "guest_Bader_charge_e": -0.18}}], "at_the_boundary": [{"form": "in place of Mo, 3.4 Å from the plane (the tightest site)", "r²SCAN": {"site_without_the_guest": {"neighbours": "14 Mo at a mean 2.90 Å", "Voronoi_volume_A3": 15.5}, "guest_to_neighbours_A": {"Mo": [2.71, 2.72, 2.72, 2.72, 2.73, 2.73, 2.73, 2.73, 3.12, 3.12, 3.14, 3.14, 3.15, 3.15]}, "guest_Voronoi_volume_A3": 15.5, "largest_move_of_the_host_A": 0.01, "guest_Bader_charge_e": -0.14, "segregation_energy_eV": 0.01}}, {"form": "in place of Mo, 1.1 Å from the plane (the roomiest site)", "r²SCAN": {"site_without_the_guest": {"neighbours": "14 Mo at a mean 2.93 Å", "Voronoi_volume_A3": 16.1}, "guest_to_neighbours_A": {"Mo": [2.73, 2.73, 2.74, 2.75, 2.76, 2.76, 2.77, 2.8, 3.14, 3.16, 3.16, 3.16, 3.18, 3.21]}, "guest_Voronoi_volume_A3": 16.1, "largest_move_of_the_host_A": 0.01, "guest_Bader_charge_e": -0.17, "segregation_energy_eV": 0.02}}], "lowest_form": {"segregation_energy_eV": {"r²SCAN": 0.01, "PBEsol": 0.01, "RPBE": 0.01}, "agreement": "In r²SCAN, PBEsol and RPBE the value is within 0.05 eV of zero."}, "cohesion": {"method": "The cell is parted at the weakest cut that was found for the clean boundary (others may be as weak) by 13 Å of vacuum, with a dipole correction, and relaxed. The change in the work of separation is the guest's energy on the faces less that in its lowest form at the boundary (Rice and Wang's measure), so a positive one strengthens it and a negative one embrittles it. This is ideal brittle parting, with no plasticity, and it matters only as far as the guest gathers there. r²SCAN relaxed 2 of the potential's forms on the faces.", "lab_check": "This sort passed its lab check, of the sign of a guest's effect on cohesion in metals. Most of those measurements are loose, and the size of the change is unchecked.", "with_the_guest_in_its_lowest_form_on_or_just_under_either_face": {"form": "in place of Mo, 2.1 Å beneath the outermost plane of a face", "r²SCAN": {"site_without_the_guest": {"neighbours": "14 Mo at a mean 2.89 Å", "Voronoi_volume_A3": 15.3}, "guest_to_neighbours_A": {"Mo": [2.66, 2.66, 2.73, 2.73, 2.73, 2.73, 2.74, 2.74, 3.08, 3.08, 3.15, 3.15, 3.16, 3.16]}, "guest_Voronoi_volume_A3": 15.4, "largest_move_of_the_host_A": 0.03, "guest_Bader_charge_e": -0.1, "change_in_work_function_eV": 0.0, "segregation_energy_eV": 0.01}, "change_in_work_of_separation_eV_per_guest": {"r²SCAN": 0.0, "PBEsol": 0.0, "RPBE": 0.0}, "at_this_coverage": {"r²SCAN": {"J_m2": 0.0, "percent_of_the_clean_work": 0.0}}, "agreement": "In r²SCAN, PBEsol and RPBE the value is within 0.05 eV of zero."}, "with_the_guest_left_where_that_cut_finds_it": "the same form"}, "structure": {"about": "The lowest form at the boundary, relaxed in r²SCAN, in Å, from the guest outwards. The boundary is normal to z.", "cell": [[7.718, 5.457, 0.0], [-7.718, 5.457, 0.0], [-1.294, -1.03, 29.101]], "atoms": "W 0.00 0.00 0.00; Mo -1.28 0.93 2.21; Mo 1.28 -0.92 2.21; Mo -1.29 0.91 -2.22; Mo 1.29 -0.91 -2.22; Mo 0.00 -2.73 0.00; Mo 0.00 2.73 0.00; Mo 2.58 0.91 0.01; Mo -2.58 -0.92 0.01; Mo -1.27 -1.80 2.21; Mo 1.28 1.80 2.21; Mo 1.29 1.81 -2.22; Mo -1.29 -1.82 -2.21; Mo -2.57 1.81 0.01; Mo 2.57 -1.82 0.01; Mo 0.00 0.00 -4.45; Mo -3.86 0.00 -2.21; Mo 3.86 0.00 -2.21; Mo -1.29 3.64 -2.22; Mo 1.29 -3.64 -2.22; Mo -1.28 3.66 2.21; Mo 1.28 -3.65 2.21; Mo -3.86 -0.02 2.28; Mo 3.86 -0.01 2.28; Mo 0.00 -0.05 4.51; Mo -1.28 -4.53 2.21; Mo 0.00 2.73 -4.44; Mo 2.58 0.91 -4.44; Mo 0.00 -2.73 -4.44; Mo 1.29 4.54 -2.22; Mo -3.86 2.73 -2.21; Mo -2.57 -0.91 -4.44; Mo 3.86 2.73 -2.21; Mo -5.14 0.91 0.01; Mo 5.14 -0.91 0.01; Mo -3.86 2.71 2.28; Mo 0.00 2.68 4.51; Mo -3.86 -2.74 2.28; Mo 0.00 -2.78 4.51; Mo -2.58 0.85 4.57; Mo 2.58 -0.99 4.58; Mo -2.58 1.82 -4.45; Mo 2.58 -1.82 -4.44; Mo 5.14 1.81 0.01; Mo -5.14 -1.82 0.01; Mo 0.00 -5.46 0.00; Mo 2.58 1.74 4.58; Mo -2.58 -1.88 4.57; Mo 2.58 3.64 -4.44; Mo -2.58 3.58 4.57; Mo -5.14 0.91 -4.44; Mo -1.29 0.91 -6.67; Mo 1.29 -0.91 -6.67; Mo 5.14 -0.91 -4.45; Mo 6.43 0.91 -2.22; Mo -6.44 -0.92 2.21; Mo 5.13 0.85 4.57; Mo 1.28 0.85 6.77; Mo -5.14 -0.99 4.58; Mo -1.29 -0.98 6.77; Mo -1.29 -1.82 -6.67; Mo 1.29 1.81 -6.67; Mo 0.00 5.46 -4.44; Mo 5.14 1.82 -4.44; Mo -5.14 1.74 4.58; Mo -1.29 1.75 6.77; Mo 1.28 -1.88 6.77; Mo -1.29 3.64 -6.67; Mo 1.29 -3.64 -6.67; Mo -3.86 0.00 -6.68; Mo 3.86 0.00 -6.68; Mo 1.28 3.58 6.77; Mo 3.86 -0.07 6.78; Mo -3.86 -0.07 6.78; Mo -1.29 -3.70 6.77; Mo 1.29 4.54 -6.67; Mo -3.86 2.73 -6.68; Mo 3.86 2.73 -6.68; Mo -1.29 4.48 6.77; Mo -3.86 2.66 6.78; Mo -3.86 -2.79 6.78; Mo 0.00 0.00 -8.89; Mo -7.72 -0.05 4.51; Mo 0.00 -0.06 8.99; Mo 0.00 2.73 -8.89; Mo 0.00 -2.73 -8.89; Mo -2.57 -0.91 -8.90; Mo 2.58 0.91 -8.90; Mo 6.43 0.91 -6.67; Mo 0.00 2.67 8.99; Mo -6.44 0.85 6.77; Mo -2.57 0.85 8.99; Mo 2.57 -0.98 8.99; Mo 0.00 -2.79 8.99; Mo -2.57 1.82 -8.90; Mo 2.58 -1.82 -8.90; Mo 2.57 1.75 8.99; Mo -2.57 -1.88 8.99; Mo 2.58 3.64 -8.90; Mo -2.57 3.58 8.99; Mo -5.14 0.91 -8.90; Mo 5.15 -0.91 -8.90; Mo 5.14 0.85 8.99; Mo -5.15 -0.98 8.99; Mo 0.00 5.45 -8.89; Mo 5.15 1.82 -8.90; Mo -5.15 1.75 8.99; Mo 1.28 -0.93 -11.09; Mo -1.28 0.92 -11.10; Mo 1.28 1.80 -11.09; Mo -1.28 -1.81 -11.10; Mo 1.28 0.84 11.22; Mo -1.29 -0.97 11.23; Mo -1.29 1.75 11.23; Mo 1.28 -1.89 11.22; Mo 1.28 -3.66 -11.09; Mo -1.28 3.65 -11.10; Mo -3.86 0.01 -11.17; Mo 3.86 0.01 -11.17; Mo 1.28 3.57 11.22; Mo -7.72 -0.06 8.99; Mo 3.86 -0.06 11.22; Mo -3.86 -0.06 11.22; Mo -1.29 -3.70 11.23; Mo 1.28 4.53 -11.09; Mo -3.86 2.74 -11.17; Mo 3.86 2.74 -11.17; Mo -1.29 4.48 11.23; Mo -3.86 2.67 11.22; Mo -3.86 -2.79 11.22; Mo 6.44 0.92 -11.10; Mo -6.44 0.84 11.22; Mo 0.00 0.04 -13.40; Mo -0.01 -0.06 13.44; Mo 0.00 -2.68 -13.40; Mo 0.00 2.77 -13.40; Mo -0.01 2.67 13.44; Mo 2.57 -0.97 13.43; Mo -2.57 0.84 13.44; Mo -0.01 -2.79 13.44; Mo 2.58 -0.86 -13.46; Mo -2.58 0.98 -13.47; Mo 2.57 1.76 13.43; Mo -2.57 -1.89 13.44; Mo -2.58 -1.75 -13.47; Mo 2.58 1.87 -13.46; Mo -2.57 3.57 13.44; Mo 5.14 0.84 13.44; Mo -5.15 -0.97 13.43; Mo -5.13 -0.86 -13.46; Mo 5.14 0.98 -13.47; Mo 0.00 5.50 -13.40; Mo -5.15 1.76 13.43; Mo 5.14 -1.75 -13.47; Mo -5.13 1.87 -13.46; Mo -7.72 -0.06 13.44"}, "run_times": ["relaxations with the learned potential PET-MAD, which propose the guest's sites, 3 runs (128 to 156 atoms): 85 to 237 s each on 16 vCPUs (AMD EPYC).", "r²SCAN relaxation, 18 runs (128 to 156 atoms): 177 to 1,272 s each on 8 vCPUs (AMD EPYC, Intel Xeon).", "r²SCAN single point, with a search for lower electronic states, in the DFT code, 9 runs (128 to 156 atoms): 340 to 2,015 s each on 16 vCPUs (AMD EPYC, Intel Xeon).", "r²SCAN single point, with a search for lower electronic states, in the DFT code, 2 runs (128 to 156 atoms): 34 to 82 s each on one H200.", "PBEsol stresses of the perfect crystal, for its lattice, in the DFT code (1 atoms): 5 s on 16 vCPUs (AMD EPYC).", "PBEsol single point, with a search for lower electronic states, in the DFT code, 2 runs (128 atoms): 21 to 34 s each on one H200.", "RPBE stresses of the perfect crystal, for its lattice, in the DFT code (1 atoms): 4 s on 16 vCPUs (AMD EPYC).", "RPBE single point, with a search for lower electronic states, in the DFT code (128 atoms): 20 s on one H200.", "RPBE single point, with a search for lower electronic states, in the DFT code, 2 runs (128 to 156 atoms): 17 to 34 s each on one H100.", "PBEsol single point, with a search for lower electronic states, in the DFT code, 3 runs (156 atoms): 462 to 1,455 s each on 16 vCPUs (AMD EPYC, Intel Xeon, Intel Xeon 6975P-C).", "RPBE single point, with a search for lower electronic states, in the DFT code, 3 runs (156 atoms): 646 to 1,037 s each on 16 vCPUs (AMD EPYC, AMD EPYC 9755).", "r²SCAN relaxation (156 atoms): 14 s on one H200.", "r²SCAN relaxation, 3 runs (156 atoms): 269 to 1,280 s each on 16 vCPUs (AMD EPYC, Intel Xeon).", "r²SCAN single point, with a search for lower electronic states, in the DFT code, in which at least one calculation stopped for want of memory: 146 s on 16 vCPUs (AMD EPYC).", "r²SCAN single point, with a search for lower electronic states, in the DFT code (156 atoms): 5,543 s on 32 vCPUs (Intel Xeon).", "PBEsol single point, with a search for lower electronic states, in the DFT code (156 atoms): 33 s on one H100."]}